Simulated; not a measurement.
{"formula": "Cs2Th(PO4)2", "space_group": "I4_1/amd", "property": "orbital make-up of the electronic states", "method": {"name": "r²SCAN, with Löwdin's projections of the states", "program": "our DFT code", "known_error": "In our tests on 61 crystals, our DFT code and VASP agreed within 0.05 eV on a centre and 1 point on a share nine times in ten, but another choice of orbitals often changes a share by 10 to 60% of itself, and typically moves a centre by 0.1 eV, or by 0.3 for an early metal's d and 0.7 for a metal's p."}, "notes": ["Our DFT code projects the states on free atoms' orbitals, made orthogonal by Löwdin's method, and our own script averages over energy, so counts and shares are approximate.", "A shell's centre is the mean energy of the middle 80% of its filled states, over all its element's atoms, and its marks are the means around their 10% and 90% points. Its count includes its share of the bonds, so a formally empty shell has one too.", "What a shell has below the lowest energy that is counted, as in the 2s bands of N, O and F, is left out, so its count can be short.", "Energies are from the valence-band top, and states are counted down to −12 eV, or −17 for Cs 5p. A shell may have gaps between its marks, so its centre is a mean and needn't be a level. Weight in a distant band can pull a mark far out, and the centre too.", "The shares of the highest filled and the lowest empty state are means over any states that are degenerate with them. Those within 0.3 eV can differ, since a flatter band nearby can outweigh that state.", "In reality the 5f states of Th are much changed by spin–orbit coupling and by correlation, which are left out, so their figures are only a rough guide.", "The empty d shell of Cs isn't projected on, so the other atoms' shares take in part of that weight.", "The d shell of Th is wide enough to take in part of the neighbours' states, so its weight in the filled states can be too high.", "The f shell of Th is empty in the free atom, so its count is mixed in from other states, and its weight in the filled states depends much on the projection.", "These states are calculated without spin–orbit coupling, which would split Cs 5p, Th 5f and Th 6d.", "The remaining notes are on the crystal's structure and ground state.", "The gap in r²SCAN is typically 20 to 30% too narrow, by our tests."], "caution": "Some of these results are doubtful; see the notes after them.", "structure": {"origin_choice": 2, "cell": {"a": 7.22, "c": 17.613}, "sites": [["Cs", "8c", 0, 0, 0], ["Th", "4b", 0, 0.25, 0.375], ["P", "8e", 0, 0.25, 0.197], ["O", "16h", 0, 0.0769, 0.6044], ["O", "16h", 0, 0.0818, 0.251]], "relaxed_in": "r²SCAN", "starting_structure": "a guess, made by putting other elements into another crystal's structure, and relaxing or resizing it with learned potentials"}, "values": {"filled_shells": {"Cs 5p": {"electrons_per_atom": 5.9, "centre_eV": -6.39, "lower_mark_eV": -7.3, "upper_mark_eV": -5.0}, "Th 6d": {"electrons_per_atom": 1.4, "centre_eV": -3.46, "lower_mark_eV": -6.6, "upper_mark_eV": -0.9}, "Th 5f": {"electrons_per_atom": 0.6, "centre_eV": -2.17, "lower_mark_eV": -5.2, "upper_mark_eV": -0.4}, "P 3p": {"electrons_per_atom": 1.0, "centre_eV": -4.59, "lower_mark_eV": -5.5, "upper_mark_eV": -3.1}, "O 2p": {"electrons_per_atom": 5.0, "centre_eV": -2.3, "lower_mark_eV": -5.5, "upper_mark_eV": -0.4}}, "shares_within_0.3_eV_of_the_valence_band_top_percent": {"O 2p": 97, "Th 5f": 1, "the rest": 3}, "shares_within_0.3_eV_of_the_conduction_band_bottom_percent": {"O 2p": 2, "the rest": 98}, "shares_of_the_highest_filled_state_percent": {"O 2p": 97, "the rest": 3}, "shares_of_the_lowest_empty_state_percent": {"O 2p": 1, "the rest": 99}}, "ground_state": {"method": "r²SCAN", "program": "our DFT code", "energy_above_hull_meV_per_atom": 0, "magnetic_order": "none"}, "notes_on_the_results": {"notes": ["The highest energy at which Cs 5p holds most of the states is −5.44 eV, with no empty range between that and the next filled states.", "The rest of the states lies in shells that aren't named, such as most elements' outer s, or in no orbital, as between the atoms. At the conduction-band bottom it is so large that the named shells are a poor description. Most metals' empty p shells aren't projected on, so their neighbours' counts and shares take in part of that weight."]}, "run_times": {"this_property": ["Our DFT code, r²SCAN single point with density of states (26 atoms, 4×4×4 k-mesh, 9×9×9 k-mesh for the density of states): 26 s on 16 vCPUs (AMD EPYC)."]}}